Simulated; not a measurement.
{"title": "Electromigration barriers: the Al antisite with a vacancy in Zr3Al", "crystal": {"formula": "Zr3Al", "structure": "L12", "space group": "Pm-3m (221)", "r²SCAN conventional cell's edges in Å, and its angles": [4.377, 4.377, 4.377, 90.0, 90.0, 90.0]}, "method": "Plane-wave PAW DFT in our DFT code, in a periodic cell of 108 sites, at the perfect crystal's lattice at 0 K, with no spin–orbit coupling or zero-point energy. The learned potential PET-MAD proposed the starting structures, and gives none of the values. Structures and vibrations are r²SCAN's, without spin, with 0.25 eV of Gaussian smearing and k-points about 0.24 Å⁻¹ apart. Energies are single points on an interpolated mesh that is three times as fine, extrapolated from 0.15 eV of smearing to none, each with a search for lower electronic and magnetic states at 0.34 Å⁻¹. PBEsol and RPBE take those structures, scaled to their own volumes of the crystal. The smooth cutoff's middle is 360 eV in r²SCAN and 360 eV in the others. Each energy is corrected to zero pressure, by r²SCAN's stress and bulk modulus. The vibrations of form 2, form 4 and form 5 were run separately, in 27 minutes on an H100, and aren't among its listed runs.", "lab_check": "This method missed its lab check. The main method differed from the measured values of 12 energies of vacancies' formation and migration by 12% on average; 5 elements' activation energies of self-diffusion by 3% on average; 5 elements' diffusion coefficients at high temperatures by a factor of 6.9 on average (all too low); 7 tracers' activation energies in compounds by 27% on average (5 too high); and 4 tracers' diffusion coefficients in compounds by a factor of 110 on average (all too low). Those are in Al, Co, Cu, Mo, MoSi2, Ni2Si, Ni3Al, NiAl, TiAl and W, and we found no firm value for Ru, Rh or Ir. Only the compounds' tracers were outside our limits. Compounds were taken as exactly stoichiometric, though a slight excess of one element can move their energies by more than these misses.", "our_tests": "In r²SCAN, in five or six crystals of high symmetry, cells of over twice the size moved 24 single defects' formation energies by 2% on average (0.13 eV at most), and 10 vacancies' barriers by 2% (0.08 eV). One of those cells' 9 searches for an interstitial missed its lowest form, by 0.2 eV. Denser k-points moved such energies by under 1% on average, and prefactors by up to threefold. A second search, on another potential, repeated 20 of 20 defects' barriers, and VASP's single points differed on 13 by under 1% on average (0.04 eV at most). A search can still miss a lower form or route. ", "about": "As this defect travels it carries 1 Al atom with it and 2 Zr atoms the other way. A migration barrier is the highest saddle of the lowest route found on which the defect advances without end, over the lowest form that has the same atoms, which needn't lie on that route. How much it carries depends on its number too, so the activation energy adds its formation energy, with atoms taken from or given to the bulk. That is an effective energy at 300 °C, with the chemical potentials that the bulk's single defects set at the exact composition. Rates are from classical harmonic transition-state theory, with the forms in equilibrium with each other, and are poor for barriers under about 0.15 eV. All methods use r²SCAN's vibrations of all the free atoms, in which any mode under 1.0 THz counts as that, but for a saddle's unstable one. Diffusion is that of a walk on the listed hops. A hop with no prefactor of its own takes that of r²SCAN's limiting one, and a form with no vibrations of its own takes the entropy of r²SCAN's lowest. The walk's count of parallel paths can be threefold off. The temperatures stand for a working chip, an accelerated test and the hottest step in making its wiring, at zero pressure. The current's force isn't calculated here. Lengths are in Å, volumes in Å³, charges in e and moments in μB. Bader charges are rough, and are left out where the program found their basins unstable.", "search": {"about": "The potential tried hops of near atoms of either element into an empty site, and of two in a chain where one alone fell back. The defect had to stay within about 5 Å across, with at most three further misplaced atoms or empty sites. It sought no saddle over 7 eV. r²SCAN screened the likely hops by single points, and refined the lowest routes by climbing-image elastic bands.", "on the potential": {"forms": 57, "elastic bands": 44}, "in r²SCAN": {"single points": 22, "relaxations": 5, "elastic bands": 3}}, "effective formation energy of its lowest form, eV": {"r²SCAN": 2.87, "PBEsol": 2.93, "RPBE": 2.64, "spread": "0.30 eV, or 11% of their mean size"}, "binding energy of form 1 against its parts far apart (Zr vacancy and Al on Zr's site), in eV, positive if bound": {"r²SCAN": 0.14, "PBEsol": 0.11, "RPBE": 0.12}, "supercell": [[13.1323, 0.0, 0.0], [0.0, 13.1323, 0.0], [0.0, 0.0, 13.1323]], "perfect crystal, in r²SCAN": {"Al": {"mean Bader charge": -1.25, "mean Bader volume": 24.4}, "Zr": {"mean Bader charge": 0.42, "mean Bader volume": 19.8}}, "forms, with energies over each method's lowest": [{"form": 1, "energy, eV": {"r²SCAN": 0.0, "PBEsol": 0.0, "RPBE": 0.0}, "in r²SCAN": {"parts": [{"part": "Zr vacancy", "neighbours": {"Zr": "6 at 2.99, 2 at 3.05", "Al": "4 at 3.15"}, "neighbours in the perfect cell": {"Zr": "8 at 3.10", "Al": "4 at 3.10"}, "neighbours' mean Bader charges": {"Zr": 0.48, "Al": -1.27}}, {"part": "Al on Zr's site", "neighbours": {"Zr": "8 at 3.02", "Al": "4 at 3.10"}, "Bader charge": -0.69, "Bader volume": 21.2}], "the parts' distances from each other, from an antisite's lattice site": [4.38], "structure": {"elements, in order": "Al28Zr79", "positions": [[-0.0001, -0.0029, 0.009], [0.0, -0.0474, 4.3371], [0.0, -0.0495, 8.7852], [0.0001, 4.3807, 0.0085], [0.0, 4.425, 4.3374], [0.0, 4.4271, 8.7852], [0.0, 8.7549, -0.0136], [0.0, 8.7549, 4.3768], [0.0, 8.755, 8.7679], [4.3564, 0.0157, 0.0062], [4.3338, 0.0166, 4.3856], [4.3326, 0.0212, 8.7411], [4.3564, 4.3618, 0.0061], [4.3339, 4.361, 4.3856], [4.3327, 4.3564, 8.7411], [4.3793, 8.7549, 0.0047], [4.3724, 8.7549, 4.378], [4.3837, 8.7549, 8.7518], [8.7759, 0.0157, 0.0061], [8.7985, 0.0166, 4.3856], [8.7995, 0.0211, 8.7412], [8.7759, 4.3619, 0.0061], [8.7985, 4.3609, 4.3855], [8.7996, 4.3563, 8.7411], [8.753, 8.7549, 0.0047], [8.7599, 8.7549, 4.378], [8.7486, 8.7549, 8.7518], [0.0001, 2.1885, 2.2012], [2.1295, 2.1887, 0.0552], [2.1373, 0.0576, 2.2018], [2.1186, 2.1888, 4.3667], [2.0887, 0.0459, 6.5481], [-0.0001, 2.1888, 10.9158], [2.0915, 2.1888, 8.7], [2.159, 0.0065, 10.9444], [0.0, 6.6413, 2.1645], [2.1807, 6.5484, 0.0054], [2.1371, 4.3199, 2.2018], [-0.0001, 6.6184, 6.5772], [2.1698, 6.5528, 4.3767], [2.0892, 4.3318, 6.5481], [0.0, 6.6094, 10.9525], [2.1841, 6.5578, 8.7522], [2.159, 4.3711, 10.9442], [0.0, 10.8682, 2.1646], [2.1807, 10.9614, 0.0056], [2.2006, 8.7548, 2.1896], [0.0, 10.8916, 6.5772], [2.1698, 10.9569, 4.3766], [2.198, 8.7549, 6.5632], [0.0, 10.9005, 10.9526], [2.1841, 10.9521, 8.7523], [2.211, 8.755, 10.9457], [4.3931, 2.1888, 2.2027], [6.5662, 2.1887, -0.0191], [6.5663, -0.0041, 2.1959], [4.339, 2.1887, 6.562], [6.566, 2.1887, 4.3959], [6.5662, 0.0088, 6.5682], [4.3075, 2.1887, 10.9373], [6.5661, 2.1888, 8.7622], [6.5661, 0.0241, 10.9379], [4.3531, 6.543, 2.1938], [6.5661, 6.5518, 0.0085], [6.5662, 4.3815, 2.1959], [4.3508, 6.5444, 6.5626], [6.5662, 6.5572, 4.3807], [6.5662, 4.3688, 6.5683], [4.3836, 6.5497, 10.9412], [6.5662, 6.5474, 8.7461], [6.5662, 4.3534, 10.9378], [4.3532, 10.9669, 2.1938], [6.5662, 10.9581, 0.0084], [6.5662, 8.7549, 2.1947], [4.3507, 10.9654, 6.5625], [6.5662, 10.9526, 4.3809], [6.5662, 8.7549, 6.5599], [4.3836, 10.9602, 10.9413], [6.5662, 10.9624, 8.746], [6.5661, 8.7549, 10.9447], [8.7393, 2.1888, 2.2027], [11.003, 2.1888, 0.0551], [10.9951, 0.0576, 2.2018], [8.7933, 2.1887, 6.562], [11.0143, 2.1887, 4.3669], [11.0434, 0.0456, 6.5482], [8.8247, 2.1888, 10.9374], [11.0408, 2.1887, 8.7], [10.9734, 0.0065, 10.9444], [8.7792, 6.543, 2.1938], [10.9516, 6.5484, 0.0054], [10.9952, 4.3199, 2.2018], [8.7816, 6.5445, 6.5625], [10.9625, 6.5529, 4.3767], [11.0432, 4.3318, 6.5482], [8.7486, 6.5497, 10.9412], [10.9482, 6.5578, 8.7522], [10.9732, 4.3711, 10.9443], [8.7792, 10.9668, 2.1938], [10.9517, 10.9613, 0.0055], [10.9317, 8.7548, 2.1897], [8.7816, 10.9653, 6.5625], [10.9625, 10.9568, 4.3766], [10.9342, 8.755, 6.563], [8.7487, 10.9602, 10.9413], [10.9482, 10.9521, 8.7524], [10.9214, 8.7549, 10.9457]]}}}, {"form": 2, "energy, eV": {"r²SCAN": 0.07, "PBEsol": 0.07, "RPBE": 0.06}, "in r²SCAN": {"parts": ["Zr vacancy", "Al on Zr's site"], "the parts' distances from each other, from an antisite's lattice site": [6.19], "its vibrations' entropy over form 1's, with thermal expansion, in k": 0.1, "its share of these defects at 300 °C": 0.16}}, {"form": 3, "energy, eV": {"r²SCAN": 0.13, "PBEsol": 0.09, "RPBE": 0.11}, "in r²SCAN": {"parts": ["Zr vacancy", "Al on Zr's site"], "the parts' distances from each other, from an antisite's lattice site": [4.38]}}, {"form": 4, "energy, eV": {"r²SCAN": 0.13, "PBEsol": 0.11, "RPBE": 0.11}, "in r²SCAN": {"parts": ["Zr vacancy", "Al on Zr's site"], "the parts' distances from each other, from an antisite's lattice site": [5.36], "its vibrations' entropy over form 1's, with thermal expansion, in k": 0.2, "its share of these defects at 300 °C": 0.19}}, {"form": 5, "energy, eV": {"r²SCAN": 0.15, "PBEsol": 0.11, "RPBE": 0.12}, "in r²SCAN": {"parts": ["Zr vacancy", "Al on Zr's site"], "the parts' distances from each other, from an antisite's lattice site": [3.1], "its vibrations' entropy over form 1's, with thermal expansion, in k": 0.3, "its share of these defects at 300 °C": 0.07}}], "hops, with energies likewise": [{"hop": 1, "from form": 5, "to form": 5, "moves": ["Al goes 2.99 Å along about ⟨10-1⟩, from Zr's site to Zr's site"], "saddle, eV": {"r²SCAN": 0.85, "PBEsol": 0.79, "RPBE": 0.74}}, {"hop": 2, "from form": 5, "to form": 5, "moves": ["Zr goes 2.77 Å along about ⟨01-1⟩, from Zr's site to Zr's site"], "saddle, eV": {"r²SCAN": 0.89, "PBEsol": 0.89, "RPBE": 0.83}}, {"hop": 3, "from form": 5, "to form": 1, "moves": ["Zr goes 3.01 Å along about ⟨101⟩, from Zr's site to Zr's site"], "saddle, eV": {"r²SCAN": 1.05, "PBEsol": 1.02, "RPBE": 0.98}, "r²SCAN Vineyard prefactor from form 1, THz": 34.0}], "directions": {"in any direction": {"the hops in one period of r²SCAN's route, each in some orientation and sense": [3, 3, 1, 2, 2, 1], "limiting hop": {"r²SCAN": 3, "PBEsol": 3, "RPBE": 3}, "migration barrier, eV": {"r²SCAN": 1.05, "PBEsol": 1.02, "RPBE": 0.98, "spread": "0.07 eV, or 7% of their mean size"}, "activation energy, with its formation, eV": {"r²SCAN": 3.92, "PBEsol": 3.96, "RPBE": 3.62, "spread": "0.34 eV, or 9% of their mean size"}, "r²SCAN migration volume": -0.1, "rates": {"r²SCAN unstable mode, i THz": 1.8, "r²SCAN Vineyard prefactor from form 1, in the fixed cell, THz": 34.0, "prefactor with thermal expansion, as used, THz": 33.0, "log10 of the passages over one such saddle each way, per second, over the number of defects in the lowest form": {"100 °C": {"r²SCAN": -0.7, "PBEsol": -0.3, "RPBE": 0.3, "spread": 1.0}, "300 °C": {"r²SCAN": 4.3, "PBEsol": 4.5, "RPBE": 4.9, "spread": 0.6}, "400 °C": {"r²SCAN": 5.7, "PBEsol": 5.9, "RPBE": 6.2, "spread": 0.5}}}, "log10 of the defect's own diffusion coefficient at 300 °C, in cm²/s": {"r²SCAN": -11.5, "PBEsol": -11.3, "RPBE": -10.9}, "limiting saddle, in r²SCAN": {"moving atoms": [{"element": "Zr", "off the straight line": 0.16, "neighbours": {"Al": "2 at 2.79, 1 at 3.22", "Zr": "2 at 2.85, 1 at 3.30, 1 at 3.43"}, "Bader charge": 0.55, "Bader volume": 22.5}], "structure": {"elements, in order": "Al28Zr79", "positions": [[-0.0696, -0.192, 0.0605], [0.0218, 0.0069, 4.3441], [0.0209, -0.0291, 8.756], [-0.0696, 4.5694, 0.0605], [0.0218, 4.3705, 4.3441], [0.0209, 4.4066, 8.756], [-0.0223, 8.7549, 0.0116], [0.0103, 8.7549, 4.3934], [0.0043, 8.7549, 8.73], [4.3982, -0.0282, -0.009], [4.3309, 0.0356, 4.3306], [4.3426, 0.0353, 8.785], [4.3982, 4.4056, -0.009], [4.3309, 4.3418, 4.3305], [4.3426, 4.3421, 8.785], [4.4035, 8.7549, 0.0048], [4.3781, 8.7549, 4.3682], [4.3832, 8.7549, 8.753], [8.7881, -0.0052, -0.0077], [8.7732, 0.0224, 4.3775], [8.7988, 0.0288, 8.7717], [8.7881, 4.3826, -0.0077], [8.7732, 4.3551, 4.3775], [8.7988, 4.3486, 8.7717], [8.7571, 8.7549, 0.0009], [8.7479, 8.7549, 4.3928], [8.7516, 8.7549, 8.7394], [0.0049, 2.1887, 2.0622], [2.1266, 0.1536, 2.0289], [0.0025, 2.1887, 6.59], [2.1197, 2.1887, 4.303], [2.1555, 0.0178, 6.5819], [0.8964, 2.1887, 12.0999], [2.1004, 2.1887, 8.8868], [2.1783, -0.0954, 10.9759], [0.0103, 6.6424, 2.217], [2.1846, 6.6273, 0.0261], [2.1266, 4.2238, 2.0289], [0.0207, 6.6057, 6.5482], [2.1875, 6.5119, 4.3342], [2.1555, 4.3597, 6.5819], [-0.0272, 6.6454, 10.9328], [2.1876, 6.5584, 8.7661], [2.1783, 4.4728, 10.976], [0.0103, 10.8673, 2.217], [2.1846, 10.8825, 0.0261], [2.2115, 8.7549, 2.1987], [0.0207, 10.9041, 6.5482], [2.1875, 10.9978, 4.3342], [2.2213, 8.7549, 6.5477], [-0.0272, 10.8644, 10.9328], [2.1876, 10.9513, 8.7661], [2.1961, 8.7549, 10.9519], [4.3601, 2.1887, 2.0939], [6.6314, 2.1887, -0.0094], [6.5583, -0.0004, 2.1699], [4.3029, 2.1887, 6.5616], [6.5372, 2.1887, 4.3635], [6.5496, 0.0364, 6.5698], [4.2575, 2.1887, 11.0514], [6.555, 2.1887, 8.7741], [6.5499, 0.0159, 10.9564], [4.3549, 6.531, 2.1648], [6.6104, 6.5939, -0.0043], [6.5583, 4.3778, 2.1699], [4.3692, 6.5395, 6.5569], [6.5519, 6.5381, 4.3776], [6.5496, 4.341, 6.5698], [4.3768, 6.5606, 10.9608], [6.563, 6.5396, 8.7554], [6.5499, 4.3616, 10.9564], [4.3549, 10.9788, 2.1649], [6.6104, 10.9158, -0.0043], [6.5681, 8.7549, 2.2093], [4.3693, 10.9703, 6.5569], [6.5519, 10.9716, 4.3777], [6.5587, 8.7549, 6.5631], [4.3768, 10.9492, 10.9608], [6.563, 10.9701, 8.7554], [6.5838, 8.7549, 10.9251], [8.7441, 2.1887, 2.1808], [10.9079, 2.1887, 0.0388], [10.9833, 0.0296, 2.1838], [8.8189, 2.1887, 6.5782], [11.026, 2.1887, 4.308], [10.993, 0.0167, 6.5695], [8.7789, 2.1887, 10.9468], [11.0464, 2.1887, 8.8332], [11.0836, 0.0918, 11.0052], [8.7665, 6.5442, 2.2165], [10.9126, 6.5927, 0.0059], [10.9833, 4.3478, 2.1838], [8.7497, 6.5368, 6.5718], [10.9568, 6.5359, 4.3847], [10.993, 4.3608, 6.5695], [8.7875, 6.5321, 10.9203], [10.9658, 6.5412, 8.7517], [11.0836, 4.2856, 11.0052], [8.7665, 10.9655, 2.2165], [10.9126, 10.9171, 0.0059], [10.9247, 8.7549, 2.22], [8.7497, 10.973, 6.5718], [10.9568, 10.9739, 4.3847], [10.9273, 8.7549, 6.5618], [8.7875, 10.9777, 10.9203], [10.9657, 10.9686, 8.7517], [10.9237, 8.7549, 10.9149]]}}}}, "for reference, copper's vacancy, calculated alike": {"migration barrier, eV": {"r²SCAN": 0.81, "PBEsol": 0.82, "RPBE": 0.69}, "activation energy, with its formation, eV": {"r²SCAN": 1.96, "PBEsol": 2.07, "RPBE": 1.68}}, "run_times": ["r²SCAN relaxation of the crystal, and its stresses in each functional, in our DFT code (4 atoms): 29 s on 16 vCPUs (AMD EPYC).", "r²SCAN relaxation in our DFT code, 6 runs (107 to 108 atoms): 23 to 117 s each on 16 vCPUs (AMD EPYC).", "r²SCAN single point, with a search for lower electronic states, in our DFT code (108 atoms): 267 s on 16 vCPUs (AMD EPYC).", "PBEsol single point, with a search for lower electronic states, in our DFT code (108 atoms): 132 s on 16 vCPUs (AMD EPYC).", "RPBE single point, with a search for lower electronic states, in our DFT code (108 atoms): 151 s on 16 vCPUs (AMD EPYC).", "r²SCAN vibrations in our DFT code, 4 runs (107 to 108 atoms): 10 to 387 s each on one H200.", "search for forms and paths on a learned potential (107 atoms): 534 s on 16 vCPUs (AMD EPYC).", "r²SCAN single points on proposed structures in our DFT code, 4 runs (107 atoms): 199 to 282 s each on 16 vCPUs (AMD EPYC).", "r²SCAN climbing-image elastic band in our DFT code, 3 runs (107 atoms): 22 to 25 s each on one H200.", "r²SCAN single point, with a search for lower electronic states, in our DFT code, 8 runs (107 atoms): 18 to 31 s each on one H200.", "PBEsol single point, with a search for lower electronic states, in our DFT code, 8 runs (107 atoms): 12 to 20 s each on one H200.", "RPBE single point, with a search for lower electronic states, in our DFT code, 8 runs (107 atoms): 13 to 20 s each on one H200."]}